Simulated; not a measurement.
{"material": "amorphous Ge₃₇Si₁₀S₅₃", "family": "chalcogenide glasses", "design": {"Ge": 37, "As": 0, "Sb": 0, "Si": 10, "Ga": 0, "chalcogens": {"S": 100}}, "nominal_atomic_percent": {"Ge": 37, "Si": 10, "S": 53.0}, "method": "One small cell of this glass, which a learned potential quenched from the melt. r²SCAN-D3 in the DFT code relaxed the atoms without spin, in a cell whose volume the potential had set, and HSE06 was run on the result. A gap lies between a cell's highest filled and lowest empty levels at Γ. The gap without tail states leaves about four orbitals per hundred atoms out of each band. The formation energy is from the elements' crystals, with no correction. The quench is many orders of magnitude faster than any real melt's, and the glass has no hydrogen or pores, so a deposited film may be denser or lighter. This composition may crystallise or unmix when it is really melted. In tests r²SCAN-D3 lowered the potential's resting cells by 20 to 75 meV/atom, so the potential's structures are approximate.", "check_against_measurements": "None of these values has been checked against measurements.", "atoms_in_the_cell": {"Ge": 30, "S": 42, "Si": 8}, "shows_crystalline_order": false, "formation_energy_ev_per_atom": -0.299, "r2scan_gap_ev": 0.807, "r2scan_gap_without_tail_states_ev": 1.92, "hse06_gap_ev": 1.103, "hse06_gap_without_tail_states_ev": 2.358, "relaxation": {"converged": true, "steps": 26, "energy_change_ev": -2.076, "largest_force_left_ev_per_angstrom": 0.049}, "structure_from_the_learned_potential": {"cubic_cell_side_angstrom": 12.623, "positions_angstrom": {"Ge": [[10.453, 12.208, 7.285], [7.2, 0.03, 3.867], [7.936, 4.7, 11.278], [10.428, 4.98, 6.614], [8.168, 3.588, 5.967], [3.453, 3.304, 6.052], [9.143, 8.519, 0.857], [3.622, 9.943, 4.266], [0.302, 11.559, 8.694], [4.341, 8.905, 6.518], [8.136, 1.438, 9.536], [10.385, 11.736, 11.363], [8.483, 1.293, 7.049], [11.267, 1.476, 1.844], [4.624, 9.79, 12.507], [5.93, 6.024, 7.536], [6.188, 3.728, 3.243], [2.235, 12.082, 3.909], [7.93, 7.122, 10.148], [11.423, 6.961, 9.896], [1.539, 6.609, 4.369], [12.485, 0.456, 3.887], [3.741, 8.67, 2.105], [7.154, 8.527, 3.921], [12.414, 7.991, 1.171], [9.296, 2.848, 0.129], [2.374, 4.165, 11.744], [3.985, 0.96, 5.056], [2.2, 6.37, 9.08], [12.55, 9.683, 5.009]], "S": [[5.85, 10.522, 3.917], [9.025, 11.597, 0.68], [7.151, 12.16, 10.336], [4.345, 1.007, 8.576], [5.489, 11.8, 0.657], [2.739, 1.853, 11.593], [12.186, 5.486, 3.751], [3.66, 6.764, 7.212], [11.09, 11.662, 5.109], [1.051, 1.908, 8.462], [10.634, 3.498, 8.39], [4.919, 10.28, 8.292], [5.944, 5.081, 12.474], [6.42, 7.961, 6.135], [10.701, 8.269, 5.395], [10.001, 1.511, 10.897], [6.887, 3.272, 9.788], [6.807, 8.554, 12.595], [2.433, 11.933, 1.586], [5.747, 4.187, 5.713], [1.888, 11.519, 6.944], [2.155, 11.331, 10.162], [8.647, 6.283, 1.552], [12.256, 8.874, 8.586], [9.568, 6.84, 8.186], [0.725, 5.288, 7.593], [1.988, 7.184, 2.054], [3.511, 4.265, 9.531], [9.182, 10.331, 7.804], [6.694, 0.253, 6.144], [8.364, 3.051, 3.79], [0.063, 2.342, 5.179], [0.513, 2.857, 1.689], [0.077, 4.087, 10.989], [2.699, 4.373, 3.998], [12.225, 0.023, 0.096], [0.829, 9.454, 12.297], [9.768, 8.182, 11.135], [7.291, 1.819, 0.591], [5.247, 1.422, 3.211], [12.041, 10.005, 2.558], [5.365, 7.026, 2.727]], "Si": [[10.482, 8.715, 7.434], [2.867, 2.202, 9.545], [7.294, 12.461, 12.435], [6.652, 6.666, 1.01], [0.611, 10.999, 1.064], [3.351, 11.693, 8.48], [0.653, 3.692, 3.63], [0.042, 3.769, 8.91]]}}, "structure_relaxed_by_dft": {"cubic_cell_side_angstrom": 12.623, "positions_angstrom": {"Ge": [[10.454, 12.32, 7.137], [7.346, 0.529, 3.697], [7.93, 4.719, 11.431], [10.459, 5.14, 6.612], [8.229, 3.59, 6.129], [3.568, 3.539, 6.237], [9.108, 8.364, 0.891], [3.743, 9.902, 4.319], [0.034, 11.418, 8.985], [4.459, 8.886, 6.523], [7.99, 1.489, 9.557], [10.27, 11.792, 11.273], [8.341, 1.287, 7.081], [11.554, 1.327, 1.765], [4.032, 10.296, 12.58], [6.003, 6.116, 7.515], [6.299, 3.729, 3.261], [2.625, 12.106, 4.882], [7.562, 7.219, 10.489], [11.232, 7.239, 9.826], [1.717, 6.517, 4.265], [0.257, 0.364, 3.841], [3.812, 8.661, 2.117], [7.142, 8.526, 3.877], [12.433, 7.689, 1.149], [9.379, 2.851, 0.119], [2.412, 4.049, 11.966], [4.415, 1.258, 5.417], [2.145, 6.214, 9.171], [12.512, 9.802, 4.687]], "S": [[5.882, 10.441, 3.838], [8.967, 11.477, 0.563], [6.984, 12.277, 10.413], [4.175, 0.954, 8.533], [5.433, 11.893, 0.882], [2.731, 1.753, 11.639], [12.346, 5.414, 3.722], [3.733, 6.789, 7.216], [11.135, 11.811, 4.864], [0.904, 1.97, 8.557], [10.513, 3.671, 8.438], [4.967, 10.327, 8.194], [5.851, 4.93, 12.619], [6.586, 8.089, 6.23], [10.785, 8.283, 5.136], [9.921, 1.547, 10.808], [6.992, 3.46, 9.712], [6.809, 8.3, 0.015], [2.407, 11.353, 1.432], [5.913, 4.306, 5.811], [1.802, 11.381, 6.956], [2.127, 11.138, 10.152], [8.633, 6.098, 1.727], [12.243, 9.013, 8.32], [9.544, 7.011, 8.002], [0.683, 5.318, 7.583], [2.064, 7.132, 1.939], [3.516, 4.229, 9.66], [9.098, 10.425, 7.447], [6.524, 0.272, 6.043], [8.438, 2.826, 3.95], [0.082, 2.3, 5.065], [0.864, 2.718, 1.671], [0.169, 4.442, 10.984], [2.862, 4.313, 3.981], [12.267, 12.499, 12.543], [0.484, 9.111, 12.008], [9.551, 8.404, 11.003], [7.309, 1.865, 0.638], [5.193, 1.573, 3.257], [11.903, 9.798, 2.301], [5.433, 6.984, 2.903]], "Si": [[10.422, 8.824, 7.147], [2.758, 2.19, 9.614], [7.199, 12.488, 12.53], [6.651, 6.472, 1.147], [0.535, 10.708, 0.768], [3.286, 11.603, 8.476], [0.813, 3.625, 3.577], [12.563, 3.853, 8.974]]}}, "run_times": ["a learned potential's quench at 0.5 K/ps in LAMMPS, 4 melts to a run, 4 runs (400 atoms): 5,573 to 8,247 s each on 4 vCPUs (AMD EPYC, Intel Xeon).", "a learned potential's quench of 6 small cells in LAMMPS (81 atoms): 250 s on 4 vCPUs (AMD EPYC).", "r²SCAN-D3 relaxation, 6 runs (79 to 81 atoms): 90 to 247 s each on 16 vCPUs (AMD EPYC, Intel Xeon).", "r²SCAN-D3 single point, 6 runs (79 to 81 atoms): 7 to 16 s each on 16 vCPUs (AMD EPYC, Intel Xeon).", "HSE06 single point, 6 runs (79 to 81 atoms): 15 to 50 s each on 16 vCPUs (AMD EPYC, Intel Xeon)."]}